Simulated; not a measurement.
{"series": "Thermal ALD on Ir(111) from Ir(MeCp)(chd)", "what_changes": "the co-reactant", "about": "These values are gathered from the members' own records, and the series may have further members that aren't given here. A pair of members is compared in the methods that have both. The methods disagree on it if two put it in opposite orders, each by more than any stated margin, and it's otherwise too close to tell if one is within that margin. Signs are counted likewise. A percentage is null where the mean size is within the margin. Agreement between methods doesn't show that they're right.", "quantities": [{"quantity": "the lowest temperature at which the film grows, limited or not, in K", "methods_and_checks": ["Our own mean-field simulations of thermal ALD on one face of the film, every 25 °C from 50 to 650 °C, with rate constants from plane-wave DFT: rev-vdW-DF2's structures and vibrations, and each functional's single points. Doses are 10 Pa of the precursor for 2 s and 100 Pa of each co-reactant for 10 s. optB88-vdW is close kin to rev-vdW-DF2, and RPBE has no dispersion, which can give a molecule a false barrier to landing. The model has only the film's own surface and buries free carbon only where a quantity says so, so it can miss the decomposition that ends a real window. It assumes that by-products never return, so that an uphill cycle can run, that a dose of Si or B limits itself, and that just one layer of a compound film can react in a cycle, and mixes freely. It also assumes that H and a co-reactant's own species don't crowd the precursor's, though in DFT's layers they do. Many windows rest on that, so a note gives rev-vdW-DF2's value with shared crowding where it differs. Each cycle has its own list of steps, whose choice can change a carbon-bearing precursor's growth hundreds of times, and decide whether there is any. A full layer can jam, since a step's products need their whole size in it, which can give a false lack of growth. Growth can be very sensitive to those sizes: making one residue 7% smaller cut one cycle's a hundredfold, and giving fragments that differ only in H their own sizes, in place of one, moved some onsets by over 200 K, in several functionals alike. Growth counts as the film's where it's near its composition, the precursor doesn't go on depositing with its residues, and no one foreign solid stays favoured, with over one atom a nm² of its foreign elements on the face, through all the doses (in unlimited growth, the precursor's) of the last cycle, or of most of the last ones where they swing. One usually is after some dose, so a real film may be impure. Growth doesn't count as self-limited where a longer dose of the precursor, or of a co-reactant with Al or Zn, was found to raise the deposit steeply, to several layers. All four functionals put every checked deposition from a halide, a carbonyl or RuO4 too far uphill, by about half of its enthalpy's mean size, so a lack of growth, or etching, may be false even where they agree. This model missed our pass mark against published processes (70% of each outcome right, and temperatures within 50 K, better than guessing their median and 75% in order). So did an earlier version, whose cases guided its changes. It ran at its own doses, on flat faces, and is fitted to no case, but wasn't built blind to any. Growth counted, self-limited or not, at any temperature that the paper tried, unless one foreign solid stayed favoured. The figures are rev-vdW-DF2's. Its new cases are too few for a pass. Of 6 processes that grew the metal, it grew it in 3, but all of those are just old cases with one more dose. In 6 that grew an oxide or a nitride, it grew no metal, but nothing else either. For 7 precursors, its temperatures of decomposition were a mean 219 K from the published ones (42% of the absolute temperature; +162 K with its sign), or 120 K (23%; +40 K) if their carbon can become graphite, against 85 K for guessing their median. Many of the published ones are only upper bounds, and one is disputed. On the old cases, which are no test of the changes, it grew the metal in 19 of the 24 that did (RPBE in 4, and rev-vdW-DF2 in 2 if every adsorbate crowds every other), and wrongly in 3 of the 11 that didn't. It was off by 78 K (16%; +58 K) in 18 lowest reported temperatures of growth, against 47 K for guessing, and by 267 K (50%; +255 K) in 8 of decomposition, or 126 K (24%; +37 K) with graphite, against 86 K. Temperatures outside 50 to 650 °C count as those ends, and without graphite 9 of the 15 precursors didn't decompose below 650 °C. Most of the processes that grew the metal burn the ligands of Ru, Rh or Ir, and none confirms the model's growth from a chloride, or of a silicide or an aluminide. The model also missed our pass mark on published processes for Co, Cu, Ni, Pt, W and four nitrides, with no silicide or aluminide among them. They were listed beforehand, but the model was then changed after runs on closely related cycles, and a few weren't calculated. In rev-vdW-DF2 it grew the metal in 13 of 15 that did (7 if every adsorbate crowds every other, and 4 in RPBE), though two of those were only a Cu precursor's own decomposition. The count stayed at 13 until more of nitrogen's steps were added, which made it 14, but that came after these results had been seen, so the gain is no test. It grew the metal in just 2 of 12 more that had been set aside as poorer tests. It grew a conducting nitride in 2 of 10 that did, and only from 450 °C. Of 28 that gave an oxide, another nitride or nothing, it wrongly grew the conductor in 11 (4 with that crowding), and nothing in 14. With O₂ or O₃ as the only co-reactant, all 12 processes of Co, Cu, Ni and W really gave oxides, but it gave the metal in 7. It was off by a mean 122 K (23% of the absolute temperature; +89 K with its sign) in 11 lowest reported temperatures of growth, most of all on the nitrides, against 79 K for guessing their median. In 11 temperatures of decomposition, many only bounds and none on Cu or Ni, it was off by 264 K (51%; +264 K), or 135 K (26%; +84 K) with graphite, against 66 K. Those figures count as 650 °C the 2 that didn't grow below that, and the 7 that didn't decompose (1 with graphite)."], "members": [{"member": "(CH3)2NNH2", "note": "None up to 923 K in rev-vdW-DF2, r²SCAN+rVV10, optB88-vdW and RPBE. With shared crowding, 798 K. The cycles already deposit from 773 K in r²SCAN+rVV10 (solid C) and 723 K in optB88-vdW (solid C), and only the favouring of that solid keeps this from counting. How much of it would form wasn't calculated. The precursor's carbon has no sink in the model's main runs, so any that stays shuts the face, and limits the growth by assumption. A lack of deposition by the precursor alone, or a window's upper end, is therefore no sign that it's stable. In the other limit, if its carbon can also become graphite with no barrier, which may be too easy, the precursor alone first goes on depositing at 425 °C in rev-vdW-DF2. Only bare C atoms and chains become graphite, so any other fragments can jam the face, and delay that by over 100 K."}, {"member": "(CH3)3CNH2", "note": "None up to 923 K in rev-vdW-DF2, r²SCAN+rVV10, optB88-vdW and RPBE. The precursor's carbon has no sink in the model's main runs, so any that stays shuts the face, and limits the growth by assumption. A lack of deposition by the precursor alone, or a window's upper end, is therefore no sign that it's stable. In the other limit, if its carbon can also become graphite with no barrier, which may be too easy, the precursor alone first goes on depositing at 425 °C in rev-vdW-DF2. Only bare C atoms and chains become graphite, so any other fragments can jam the face, and delay that by over 100 K."}, {"member": "CH3CH(CH3)OH", "note": "None up to 923 K in rev-vdW-DF2, r²SCAN+rVV10, optB88-vdW and RPBE. The precursor's carbon has no sink in the model's main runs, so any that stays shuts the face, and limits the growth by assumption. A lack of deposition by the precursor alone, or a window's upper end, is therefore no sign that it's stable. In the other limit, if its carbon can also become graphite with no barrier, which may be too easy, the precursor alone first goes on depositing at 425 °C in rev-vdW-DF2. Only bare C atoms and chains become graphite, so any other fragments can jam the face, and delay that by over 100 K."}, {"member": "CH3CH2I and then H2", "note": "None up to 923 K in rev-vdW-DF2, optB88-vdW and RPBE. The cycles already deposit from 648 K in rev-vdW-DF2 (solid C) and 673 K in optB88-vdW (solid C), and only the favouring of that solid keeps this from counting. How much of it would form wasn't calculated. The precursor's carbon has no sink in the model's main runs, so any that stays shuts the face, and limits the growth by assumption. A lack of deposition by the precursor alone, or a window's upper end, is therefore no sign that it's stable. In the other limit, if its carbon can also become graphite with no barrier, which may be too easy, the precursor alone first goes on depositing at 425 °C in rev-vdW-DF2. Only bare C atoms and chains become graphite, so any other fragments can jam the face, and delay that by over 100 K.", "r²SCAN+rVV10": 648.0}, {"member": "CH3CH2OH", "note": "None up to 923 K in rev-vdW-DF2, r²SCAN+rVV10, optB88-vdW and RPBE. The precursor's carbon has no sink in the model's main runs, so any that stays shuts the face, and limits the growth by assumption. A lack of deposition by the precursor alone, or a window's upper end, is therefore no sign that it's stable. In the other limit, if its carbon can also become graphite with no barrier, which may be too easy, the precursor alone first goes on depositing at 425 °C in rev-vdW-DF2. Only bare C atoms and chains become graphite, so any other fragments can jam the face, and delay that by over 100 K."}, {"member": "CH3OH", "note": "None up to 923 K in rev-vdW-DF2, r²SCAN+rVV10, optB88-vdW and RPBE. The precursor's carbon has no sink in the model's main runs, so any that stays shuts the face, and limits the growth by assumption. A lack of deposition by the precursor alone, or a window's upper end, is therefore no sign that it's stable. In the other limit, if its carbon can also become graphite with no barrier, which may be too easy, the precursor alone first goes on depositing at 425 °C in rev-vdW-DF2. Only bare C atoms and chains become graphite, so any other fragments can jam the face, and delay that by over 100 K."}, {"member": "H2", "note": "None up to 923 K in rev-vdW-DF2 and RPBE. The cycles already deposit from 623 K in rev-vdW-DF2 (solid C) and 623 K in optB88-vdW (solid C), and only the favouring of that solid keeps this from counting. How much of it would form wasn't calculated. The precursor's carbon has no sink in the model's main runs, so any that stays shuts the face, and limits the growth by assumption. A lack of deposition by the precursor alone, or a window's upper end, is therefore no sign that it's stable. In the other limit, if its carbon can also become graphite with no barrier, which may be too easy, the precursor alone first goes on depositing at 425 °C in rev-vdW-DF2. Only bare C atoms and chains become graphite, so any other fragments can jam the face, and delay that by over 100 K.", "r²SCAN+rVV10": 623.0, "optB88-vdW": 923.0}, {"member": "H2O", "note": "None up to 923 K in RPBE. With shared crowding, 723 K. The cycles already deposit from 598 K in rev-vdW-DF2 (solid C) and 598 K in optB88-vdW (solid C), and only the favouring of that solid keeps this from counting. How much of it would form wasn't calculated. At 400 °C rev-vdW-DF2 favours solid C after Ir(MeCp)(chd), by 0.67 eV an atom. The model keeps such atoms on top, for another dose to remove, so a real film may be less pure, or that solid. The precursor's carbon has no sink in the model's main runs, so any that stays shuts the face, and limits the growth by assumption. A lack of deposition by the precursor alone, or a window's upper end, is therefore no sign that it's stable. In the other limit, if its carbon can also become graphite with no barrier, which may be too easy, the precursor alone first goes on depositing at 425 °C in rev-vdW-DF2. Only bare C atoms and chains become graphite, so any other fragments can jam the face, and delay that by over 100 K.", "rev-vdW-DF2": 648.0, "r²SCAN+rVV10": 598.0, "optB88-vdW": 673.0}, {"member": "H2O2", "note": "None up to 923 K in RPBE. With shared crowding, none. The cycles already deposit from 423 K in rev-vdW-DF2 (solid C), 423 K in r²SCAN+rVV10 (solid C) and 373 K in optB88-vdW (solid C), and only the favouring of that solid keeps this from counting. How much of it would form wasn't calculated. At 300 °C rev-vdW-DF2 favours solid C after Ir(MeCp)(chd), by 0.67 eV an atom; and IrO2 after H2O2, by 0.45 eV an atom. The model keeps such atoms on top, for another dose to remove, so a real film may be less pure, or that solid. The precursor's carbon has no sink in the model's main runs, so any that stays shuts the face, and limits the growth by assumption. A lack of deposition by the precursor alone, or a window's upper end, is therefore no sign that it's stable. In the other limit, if its carbon can also become graphite with no barrier, which may be too easy, the precursor alone first goes on depositing at 425 °C in rev-vdW-DF2. Only bare C atoms and chains become graphite, so any other fragments can jam the face, and delay that by over 100 K. IrO2 or IrO3 leaves as fast as its vapour pressure in the model allows at 325 to 600 and 650 °C in rev-vdW-DF2; 500 to 650 °C in r²SCAN+rVV10; 325 to 650 °C in optB88-vdW. That rate is an upper bound, and the pressure can be several powers of ten off, so any etching, onset or end of growth there is unsure. Up to 400 °C the film is etched as IrO3 in only some functionals (400 °C in rev-vdW-DF2; 100 to 400 °C in RPBE), so that may be their error. At 100 °C that gas's vapour pressure is about 1e-16 Pa in rev-vdW-DF2, 1e-25 Pa in r²SCAN+rVV10, 1e-17 Pa in optB88-vdW and 1e3 Pa in RPBE.", "rev-vdW-DF2": 498.0, "r²SCAN+rVV10": 523.0, "optB88-vdW": 498.0}, {"member": "HCHO", "note": "None up to 923 K in rev-vdW-DF2, r²SCAN+rVV10, optB88-vdW and RPBE. The precursor's carbon has no sink in the model's main runs, so any that stays shuts the face, and limits the growth by assumption. A lack of deposition by the precursor alone, or a window's upper end, is therefore no sign that it's stable. In the other limit, if its carbon can also become graphite with no barrier, which may be too easy, the precursor alone first goes on depositing at 425 °C in rev-vdW-DF2. Only bare C atoms and chains become graphite, so any other fragments can jam the face, and delay that by over 100 K."}, {"member": "HCOOH", "note": "None up to 923 K in RPBE. The cycles already deposit from 648 K in rev-vdW-DF2 (solid C), 723 K in r²SCAN+rVV10 (solid C) and 648 K in optB88-vdW (solid C), and only the favouring of that solid keeps this from counting. How much of it would form wasn't calculated. The precursor's carbon has no sink in the model's main runs, so any that stays shuts the face, and limits the growth by assumption. A lack of deposition by the precursor alone, or a window's upper end, is therefore no sign that it's stable. In the other limit, if its carbon can also become graphite with no barrier, which may be too easy, the precursor alone first goes on depositing at 425 °C in rev-vdW-DF2. Only bare C atoms and chains become graphite, so any other fragments can jam the face, and delay that by over 100 K.", "rev-vdW-DF2": 723.0, "r²SCAN+rVV10": 773.0, "optB88-vdW": 723.0}, {"member": "HI and then H2", "note": "None up to 923 K in rev-vdW-DF2 and RPBE. With shared crowding, 848 K. The cycles already deposit from 623 K in rev-vdW-DF2 (solid C) and 623 K in optB88-vdW (solid C), and only the favouring of that solid keeps this from counting. How much of it would form wasn't calculated. The precursor's carbon has no sink in the model's main runs, so any that stays shuts the face, and limits the growth by assumption. A lack of deposition by the precursor alone, or a window's upper end, is therefore no sign that it's stable. In the other limit, if its carbon can also become graphite with no barrier, which may be too easy, the precursor alone first goes on depositing at 425 °C in rev-vdW-DF2. Only bare C atoms and chains become graphite, so any other fragments can jam the face, and delay that by over 100 K.", "r²SCAN+rVV10": 598.0, "optB88-vdW": 923.0}, {"member": "N2H4", "note": "None up to 923 K in RPBE. With shared crowding, 823 K. The cycles already deposit from 598 K in rev-vdW-DF2 (solid C) and 598 K in optB88-vdW (solid C), and only the favouring of that solid keeps this from counting. How much of it would form wasn't calculated. At 400 °C rev-vdW-DF2 favours solid C after Ir(MeCp)(chd), by 0.67 eV an atom. The model keeps such atoms on top, for another dose to remove, so a real film may be less pure, or that solid. The precursor's carbon has no sink in the model's main runs, so any that stays shuts the face, and limits the growth by assumption. A lack of deposition by the precursor alone, or a window's upper end, is therefore no sign that it's stable. In the other limit, if its carbon can also become graphite with no barrier, which may be too easy, the precursor alone first goes on depositing at 425 °C in rev-vdW-DF2. Only bare C atoms and chains become graphite, so any other fragments can jam the face, and delay that by over 100 K. Near or below the simulated amounts of NH*, DFT's layers rebuild the face or react, so their saturation is unsure, and a real face may go on reacting.", "rev-vdW-DF2": 648.0, "r²SCAN+rVV10": 673.0, "optB88-vdW": 673.0}, {"member": "N2O", "note": "None up to 923 K in RPBE. With shared crowding, none. The cycles already deposit from 473 K in rev-vdW-DF2 (solid C), 548 K in r²SCAN+rVV10 (solid C) and 398 K in optB88-vdW (solid C), and only the favouring of that solid keeps this from counting. How much of it would form wasn't calculated. At 350 °C rev-vdW-DF2 favours solid C after Ir(MeCp)(chd), by 0.67 eV an atom; and IrO2 after N2O, by 0.17 eV an atom. The model keeps such atoms on top, for another dose to remove, so a real film may be less pure, or that solid. The precursor's carbon has no sink in the model's main runs, so any that stays shuts the face, and limits the growth by assumption. A lack of deposition by the precursor alone, or a window's upper end, is therefore no sign that it's stable. In the other limit, if its carbon can also become graphite with no barrier, which may be too easy, the precursor alone first goes on depositing at 425 °C in rev-vdW-DF2. Only bare C atoms and chains become graphite, so any other fragments can jam the face, and delay that by over 100 K. IrO3 leaves as fast as its vapour pressure in the model allows at 325 to 400 °C in rev-vdW-DF2; 500 to 625 °C in r²SCAN+rVV10; 325 to 475 °C in optB88-vdW. That rate is an upper bound, and the pressure can be several powers of ten off, so any etching, onset or end of growth there is unsure. Up to 400 °C the film is etched as IrO3 in only some functionals (400 °C in rev-vdW-DF2; 350 to 400 °C in RPBE), so that may be their error. At 350 °C that gas's vapour pressure is about 1e-5 Pa in rev-vdW-DF2, 1e-10 Pa in r²SCAN+rVV10, 1e-6 Pa in optB88-vdW and 1e6 Pa in RPBE.", "rev-vdW-DF2": 573.0, "r²SCAN+rVV10": 598.0, "optB88-vdW": 548.0}, {"member": "NH3", "note": "None up to 923 K in RPBE. With shared crowding, 773 K. The cycles already deposit from 598 K in rev-vdW-DF2 (solid C), 623 K in r²SCAN+rVV10 (solid C) and 623 K in optB88-vdW (solid C), and only the favouring of that solid keeps this from counting. How much of it would form wasn't calculated. At 400 °C rev-vdW-DF2 favours solid C after Ir(MeCp)(chd), by 0.67 eV an atom. The model keeps such atoms on top, for another dose to remove, so a real film may be less pure, or that solid. The precursor's carbon has no sink in the model's main runs, so any that stays shuts the face, and limits the growth by assumption. A lack of deposition by the precursor alone, or a window's upper end, is therefore no sign that it's stable. In the other limit, if its carbon can also become graphite with no barrier, which may be too easy, the precursor alone first goes on depositing at 425 °C in rev-vdW-DF2. Only bare C atoms and chains become graphite, so any other fragments can jam the face, and delay that by over 100 K.", "rev-vdW-DF2": 673.0, "r²SCAN+rVV10": 673.0, "optB88-vdW": 673.0}, {"member": "NH3 and then H2", "note": "None up to 923 K in RPBE. With shared crowding, 773 K. The cycles already deposit from 598 K in rev-vdW-DF2 (solid C) and 598 K in optB88-vdW (solid C), and only the favouring of that solid keeps this from counting. How much of it would form wasn't calculated. At 400 °C rev-vdW-DF2 favours solid C after Ir(MeCp)(chd), by 0.68 eV an atom. The model keeps such atoms on top, for another dose to remove, so a real film may be less pure, or that solid. The precursor's carbon has no sink in the model's main runs, so any that stays shuts the face, and limits the growth by assumption. A lack of deposition by the precursor alone, or a window's upper end, is therefore no sign that it's stable. In the other limit, if its carbon can also become graphite with no barrier, which may be too easy, the precursor alone first goes on depositing at 425 °C in rev-vdW-DF2. Only bare C atoms and chains become graphite, so any other fragments can jam the face, and delay that by over 100 K.", "rev-vdW-DF2": 648.0, "r²SCAN+rVV10": 598.0, "optB88-vdW": 673.0}, {"member": "O2", "note": "None up to 923 K in RPBE. With shared crowding, none. The cycles already deposit from 423 K in rev-vdW-DF2 (solid C), 373 K in r²SCAN+rVV10 (solid C) and 373 K in optB88-vdW (solid C), and only the favouring of that solid keeps this from counting. How much of it would form wasn't calculated. At 300 °C rev-vdW-DF2 favours solid C after Ir(MeCp)(chd), by 0.67 eV an atom; and IrO2 after O2, by 0.42 eV an atom. The model keeps such atoms on top, for another dose to remove, so a real film may be less pure, or that solid. The precursor's carbon has no sink in the model's main runs, so any that stays shuts the face, and limits the growth by assumption. A lack of deposition by the precursor alone, or a window's upper end, is therefore no sign that it's stable. In the other limit, if its carbon can also become graphite with no barrier, which may be too easy, the precursor alone first goes on depositing at 425 °C in rev-vdW-DF2. Only bare C atoms and chains become graphite, so any other fragments can jam the face, and delay that by over 100 K. IrO2 or IrO3 leaves as fast as its vapour pressure in the model allows at 325 to 650 °C in rev-vdW-DF2; 500 to 650 °C in r²SCAN+rVV10; 325 to 650 °C in optB88-vdW. That rate is an upper bound, and the pressure can be several powers of ten off, so any etching, onset or end of growth there is unsure. Up to 400 °C the film is etched as IrO3 in only some functionals (400 °C in rev-vdW-DF2; 50 to 400 °C in RPBE), so that may be their error. At 50 °C that gas's vapour pressure is about 1e-21 Pa in rev-vdW-DF2, 1e-30 Pa in r²SCAN+rVV10, 1e-22 Pa in optB88-vdW and 1e2 Pa in RPBE.", "rev-vdW-DF2": 498.0, "r²SCAN+rVV10": 523.0, "optB88-vdW": 498.0}, {"member": "O2 and then CH3OH", "note": "None up to 923 K in RPBE. With shared crowding, none. At 300 °C rev-vdW-DF2 favours solid C after Ir(MeCp)(chd), by 0.64 eV an atom; and IrO2 after O2, by 0.42 eV an atom; and C after CH3OH, by 0.60 eV an atom. The model keeps such atoms on top, for another dose to remove, so a real film may be less pure, or that solid. The precursor's carbon has no sink in the model's main runs, so any that stays shuts the face, and limits the growth by assumption. A lack of deposition by the precursor alone, or a window's upper end, is therefore no sign that it's stable. In the other limit, if its carbon can also become graphite with no barrier, which may be too easy, the precursor alone first goes on depositing at 425 °C in rev-vdW-DF2. Only bare C atoms and chains become graphite, so any other fragments can jam the face, and delay that by over 100 K. IrO2 or IrO3 leaves as fast as its vapour pressure in the model allows at 325 to 650 °C in rev-vdW-DF2; 500 to 650 °C in r²SCAN+rVV10; 325 to 650 °C in optB88-vdW. That rate is an upper bound, and the pressure can be several powers of ten off, so any etching, onset or end of growth there is unsure. At 75 °C in r²SCAN+rVV10 the cycles don't settle, but swing, and their mean is given. Such swings need the model's uniform layer, and may not be real. Up to 400 °C the film is etched as IrO3 in only some functionals (350 to 400 °C in rev-vdW-DF2; 375 to 400 °C in optB88-vdW; 50 to 400 °C in RPBE), so that may be their error. At 50 °C that gas's vapour pressure is about 1e-21 Pa in rev-vdW-DF2, 1e-30 Pa in r²SCAN+rVV10, 1e-22 Pa in optB88-vdW and 1e2 Pa in RPBE.", "rev-vdW-DF2": 523.0, "r²SCAN+rVV10": 523.0, "optB88-vdW": 498.0}, {"member": "O2 and then H2", "note": "None up to 923 K in RPBE. With shared crowding, 473 K. The cycles already deposit from 348 K in optB88-vdW (solid C), and only the favouring of that solid keeps this from counting. How much of it would form wasn't calculated. At 250 °C rev-vdW-DF2 favours solid C after Ir(MeCp)(chd), by 0.65 eV an atom; and IrO2 after O2, by 0.46 eV an atom. The model keeps such atoms on top, for another dose to remove, so a real film may be less pure, or that solid. The precursor's carbon has no sink in the model's main runs, so any that stays shuts the face, and limits the growth by assumption. A lack of deposition by the precursor alone, or a window's upper end, is therefore no sign that it's stable. In the other limit, if its carbon can also become graphite with no barrier, which may be too easy, the precursor alone first goes on depositing at 425 °C in rev-vdW-DF2. Only bare C atoms and chains become graphite, so any other fragments can jam the face, and delay that by over 100 K. IrO2 or IrO3 leaves as fast as its vapour pressure in the model allows at 325 to 650 °C in rev-vdW-DF2; 500 to 650 °C in r²SCAN+rVV10; 325 to 650 °C in optB88-vdW. That rate is an upper bound, and the pressure can be several powers of ten off, so any etching, onset or end of growth there is unsure. Up to 400 °C the film is etched as IrO3 in only some functionals (375 to 400 °C in rev-vdW-DF2; 50 to 400 °C in RPBE), so that may be their error. At 50 °C that gas's vapour pressure is about 1e-21 Pa in rev-vdW-DF2, 1e-30 Pa in r²SCAN+rVV10, 1e-22 Pa in optB88-vdW and 1e2 Pa in RPBE.", "rev-vdW-DF2": 398.0, "r²SCAN+rVV10": 398.0, "optB88-vdW": 373.0}, {"member": "O2 and then NH3", "note": "None up to 923 K in RPBE. With shared crowding, none. The cycles already deposit from 398 K in rev-vdW-DF2 (solid C), 398 K in r²SCAN+rVV10 (solid C) and 373 K in optB88-vdW (solid C), and only the favouring of that solid keeps this from counting. How much of it would form wasn't calculated. At 275 °C rev-vdW-DF2 favours solid C after Ir(MeCp)(chd), by 0.64 eV an atom; and IrO2 after O2, by 0.44 eV an atom. The model keeps such atoms on top, for another dose to remove, so a real film may be less pure, or that solid. The precursor's carbon has no sink in the model's main runs, so any that stays shuts the face, and limits the growth by assumption. A lack of deposition by the precursor alone, or a window's upper end, is therefore no sign that it's stable. In the other limit, if its carbon can also become graphite with no barrier, which may be too easy, the precursor alone first goes on depositing at 425 °C in rev-vdW-DF2. Only bare C atoms and chains become graphite, so any other fragments can jam the face, and delay that by over 100 K. IrO2 or IrO3 leaves as fast as its vapour pressure in the model allows at 325 to 650 °C in rev-vdW-DF2; 500 to 650 °C in r²SCAN+rVV10; 325 to 650 °C in optB88-vdW. That rate is an upper bound, and the pressure can be several powers of ten off, so any etching, onset or end of growth there is unsure. Up to 400 °C the film is etched as IrO3 in only some functionals (400 °C in rev-vdW-DF2; 50 to 400 °C in RPBE), so that may be their error. At 50 °C that gas's vapour pressure is about 1e-21 Pa in rev-vdW-DF2, 1e-30 Pa in r²SCAN+rVV10, 1e-22 Pa in optB88-vdW and 1e2 Pa in RPBE.", "rev-vdW-DF2": 473.0, "r²SCAN+rVV10": 548.0, "optB88-vdW": 473.0}, {"member": "O3", "note": "None up to 923 K in RPBE. With shared crowding, none. At 275 °C rev-vdW-DF2 favours solid C after Ir(MeCp)(chd), by 0.66 eV an atom; and IrO2 after O3, by 1.02 eV an atom. The model keeps such atoms on top, for another dose to remove, so a real film may be less pure, or that solid. The precursor's carbon has no sink in the model's main runs, so any that stays shuts the face, and limits the growth by assumption. A lack of deposition by the precursor alone, or a window's upper end, is therefore no sign that it's stable. In the other limit, if its carbon can also become graphite with no barrier, which may be too easy, the precursor alone first goes on depositing at 425 °C in rev-vdW-DF2. Only bare C atoms and chains become graphite, so any other fragments can jam the face, and delay that by over 100 K. IrO2 or IrO3 leaves as fast as its vapour pressure in the model allows at 325 to 350 and 425 to 650 °C in rev-vdW-DF2; 500 to 650 °C in r²SCAN+rVV10; 325 to 650 °C in optB88-vdW. That rate is an upper bound, and the pressure can be several powers of ten off, so any etching, onset or end of growth there is unsure. Up to 400 °C the film is etched as IrO3 in only some functionals (50 to 400 °C in RPBE), so that may be their error. At 50 °C that gas's vapour pressure is about 1e-21 Pa in rev-vdW-DF2, 1e-30 Pa in r²SCAN+rVV10, 1e-22 Pa in optB88-vdW and 1e2 Pa in RPBE. Near or below the simulated amounts of O*, DFT's layers rebuild the face or react, so their saturation is unsure, and a real face may go on reacting.", "rev-vdW-DF2": 448.0, "r²SCAN+rVV10": 473.0, "optB88-vdW": 498.0}, {"member": "O3 and then H2", "note": "None up to 923 K in RPBE. With shared crowding, 423 K. The cycles already deposit from 348 K in optB88-vdW (solid C), and only the favouring of that solid keeps this from counting. How much of it would form wasn't calculated. At 250 °C rev-vdW-DF2 favours solid C after Ir(MeCp)(chd), by 0.65 eV an atom; and IrO2 after O3, by 1.05 eV an atom. The model keeps such atoms on top, for another dose to remove, so a real film may be less pure, or that solid. The precursor's carbon has no sink in the model's main runs, so any that stays shuts the face, and limits the growth by assumption. A lack of deposition by the precursor alone, or a window's upper end, is therefore no sign that it's stable. In the other limit, if its carbon can also become graphite with no barrier, which may be too easy, the precursor alone first goes on depositing at 425 °C in rev-vdW-DF2. Only bare C atoms and chains become graphite, so any other fragments can jam the face, and delay that by over 100 K. IrO2 or IrO3 leaves as fast as its vapour pressure in the model allows at 325 to 350 and 425 to 650 °C in rev-vdW-DF2; 500 to 650 °C in r²SCAN+rVV10; 325 to 650 °C in optB88-vdW. That rate is an upper bound, and the pressure can be several powers of ten off, so any etching, onset or end of growth there is unsure. Up to 400 °C the film is etched as IrO3 in only some functionals (400 °C in rev-vdW-DF2; 50 to 400 °C in RPBE), so that may be their error. At 50 °C that gas's vapour pressure is about 1e-21 Pa in rev-vdW-DF2, 1e-30 Pa in r²SCAN+rVV10, 1e-22 Pa in optB88-vdW and 1e2 Pa in RPBE.", "rev-vdW-DF2": 373.0, "r²SCAN+rVV10": 348.0, "optB88-vdW": 373.0}, {"member": "chd", "note": "None up to 923 K in rev-vdW-DF2, r²SCAN+rVV10, optB88-vdW and RPBE. The cycles already deposit from 373 K in r²SCAN+rVV10 (solid C), and only the favouring of that solid keeps this from counting. How much of it would form wasn't calculated. The precursor's carbon has no sink in the model's main runs, so any that stays shuts the face, and limits the growth by assumption. A lack of deposition by the precursor alone, or a window's upper end, is therefore no sign that it's stable. In the other limit, if its carbon can also become graphite with no barrier, which may be too easy, the precursor alone first goes on depositing at 425 °C in rev-vdW-DF2. Only bare C atoms and chains become graphite, so any other fragments can jam the face, and delay that by over 100 K."}], "agreement": {"margin": 25.0, "all methods": {"on_each_member's_sign": {"agree": 15, "disagree": 0}, "on_each_pair's_order": {"agree": 73, "disagree": 6, "too_close_to_tell": 26}}, "optB88-vdW against r²SCAN+rVV10": {"on_each_member's_sign": {"agree": 15, "disagree": 0}, "on_each_pair's_order": {"agree": 73, "disagree": 6, "too_close_to_tell": 26}, "mean_difference": 36.7, "mean_absolute_difference_as_percent_of_the_mean_size": 13.0, "mean_absolute_difference_in_changes_between_members_as_percent_of_their_mean_size": 96.1}, "rev-vdW-DF2 against r²SCAN+rVV10": {"on_each_member's_sign": {"agree": 13, "disagree": 0}, "on_each_pair's_order": {"agree": 62, "disagree": 0, "too_close_to_tell": 16}, "mean_difference": -9.62, "mean_absolute_difference_as_percent_of_the_mean_size": 5.2, "mean_absolute_difference_in_changes_between_members_as_percent_of_their_mean_size": 30.9}}}, {"quantity": "the width of the film's window of self-limited growth up to 400 °C, in K (25 for each temperature in it)", "methods_and_checks": ["Our own mean-field simulations of thermal ALD on one face of the film, every 25 °C from 50 to 650 °C, with rate constants from plane-wave DFT: rev-vdW-DF2's structures and vibrations, and each functional's single points. Doses are 10 Pa of the precursor for 2 s and 100 Pa of each co-reactant for 10 s. optB88-vdW is close kin to rev-vdW-DF2, and RPBE has no dispersion, which can give a molecule a false barrier to landing. The model has only the film's own surface and buries free carbon only where a quantity says so, so it can miss the decomposition that ends a real window. It assumes that by-products never return, so that an uphill cycle can run, that a dose of Si or B limits itself, and that just one layer of a compound film can react in a cycle, and mixes freely. It also assumes that H and a co-reactant's own species don't crowd the precursor's, though in DFT's layers they do. Many windows rest on that, so a note gives rev-vdW-DF2's value with shared crowding where it differs. Each cycle has its own list of steps, whose choice can change a carbon-bearing precursor's growth hundreds of times, and decide whether there is any. A full layer can jam, since a step's products need their whole size in it, which can give a false lack of growth. Growth can be very sensitive to those sizes: making one residue 7% smaller cut one cycle's a hundredfold, and giving fragments that differ only in H their own sizes, in place of one, moved some onsets by over 200 K, in several functionals alike. Growth counts as the film's where it's near its composition, the precursor doesn't go on depositing with its residues, and no one foreign solid stays favoured, with over one atom a nm² of its foreign elements on the face, through all the doses (in unlimited growth, the precursor's) of the last cycle, or of most of the last ones where they swing. One usually is after some dose, so a real film may be impure. Growth doesn't count as self-limited where a longer dose of the precursor, or of a co-reactant with Al or Zn, was found to raise the deposit steeply, to several layers. All four functionals put every checked deposition from a halide, a carbonyl or RuO4 too far uphill, by about half of its enthalpy's mean size, so a lack of growth, or etching, may be false even where they agree. This model missed our pass mark against published processes (70% of each outcome right, and temperatures within 50 K, better than guessing their median and 75% in order). So did an earlier version, whose cases guided its changes. It ran at its own doses, on flat faces, and is fitted to no case, but wasn't built blind to any. Growth counted, self-limited or not, at any temperature that the paper tried, unless one foreign solid stayed favoured. The figures are rev-vdW-DF2's. Its new cases are too few for a pass. Of 6 processes that grew the metal, it grew it in 3, but all of those are just old cases with one more dose. In 6 that grew an oxide or a nitride, it grew no metal, but nothing else either. For 7 precursors, its temperatures of decomposition were a mean 219 K from the published ones (42% of the absolute temperature; +162 K with its sign), or 120 K (23%; +40 K) if their carbon can become graphite, against 85 K for guessing their median. Many of the published ones are only upper bounds, and one is disputed. On the old cases, which are no test of the changes, it grew the metal in 19 of the 24 that did (RPBE in 4, and rev-vdW-DF2 in 2 if every adsorbate crowds every other), and wrongly in 3 of the 11 that didn't. It was off by 78 K (16%; +58 K) in 18 lowest reported temperatures of growth, against 47 K for guessing, and by 267 K (50%; +255 K) in 8 of decomposition, or 126 K (24%; +37 K) with graphite, against 86 K. Temperatures outside 50 to 650 °C count as those ends, and without graphite 9 of the 15 precursors didn't decompose below 650 °C. Most of the processes that grew the metal burn the ligands of Ru, Rh or Ir, and none confirms the model's growth from a chloride, or of a silicide or an aluminide. The model also missed our pass mark on published processes for Co, Cu, Ni, Pt, W and four nitrides, with no silicide or aluminide among them. They were listed beforehand, but the model was then changed after runs on closely related cycles, and a few weren't calculated. In rev-vdW-DF2 it grew the metal in 13 of 15 that did (7 if every adsorbate crowds every other, and 4 in RPBE), though two of those were only a Cu precursor's own decomposition. The count stayed at 13 until more of nitrogen's steps were added, which made it 14, but that came after these results had been seen, so the gain is no test. It grew the metal in just 2 of 12 more that had been set aside as poorer tests. It grew a conducting nitride in 2 of 10 that did, and only from 450 °C. Of 28 that gave an oxide, another nitride or nothing, it wrongly grew the conductor in 11 (4 with that crowding), and nothing in 14. With O₂ or O₃ as the only co-reactant, all 12 processes of Co, Cu, Ni and W really gave oxides, but it gave the metal in 7. It was off by a mean 122 K (23% of the absolute temperature; +89 K with its sign) in 11 lowest reported temperatures of growth, most of all on the nitrides, against 79 K for guessing their median. In 11 temperatures of decomposition, many only bounds and none on Cu or Ni, it was off by 264 K (51%; +264 K), or 135 K (26%; +84 K) with graphite, against 66 K. Those figures count as 650 °C the 2 that didn't grow below that, and the 7 that didn't decompose (1 with graphite)."], "members": [{"member": "(CH3)2NNH2", "note": "The precursor's carbon has no sink in the model's main runs, so any that stays shuts the face, and limits the growth by assumption. A lack of deposition by the precursor alone, or a window's upper end, is therefore no sign that it's stable. In the other limit, if its carbon can also become graphite with no barrier, which may be too easy, the precursor alone first goes on depositing at 425 °C in rev-vdW-DF2. Only bare C atoms and chains become graphite, so any other fragments can jam the face, and delay that by over 100 K.", "rev-vdW-DF2": 0.0, "r²SCAN+rVV10": 0.0, "optB88-vdW": 0.0, "RPBE": 0.0}, {"member": "(CH3)3CNH2", "note": "The precursor's carbon has no sink in the model's main runs, so any that stays shuts the face, and limits the growth by assumption. A lack of deposition by the precursor alone, or a window's upper end, is therefore no sign that it's stable. In the other limit, if its carbon can also become graphite with no barrier, which may be too easy, the precursor alone first goes on depositing at 425 °C in rev-vdW-DF2. Only bare C atoms and chains become graphite, so any other fragments can jam the face, and delay that by over 100 K.", "rev-vdW-DF2": 0.0, "r²SCAN+rVV10": 0.0, "optB88-vdW": 0.0, "RPBE": 0.0}, {"member": "CH3CH(CH3)OH", "note": "The precursor's carbon has no sink in the model's main runs, so any that stays shuts the face, and limits the growth by assumption. A lack of deposition by the precursor alone, or a window's upper end, is therefore no sign that it's stable. In the other limit, if its carbon can also become graphite with no barrier, which may be too easy, the precursor alone first goes on depositing at 425 °C in rev-vdW-DF2. Only bare C atoms and chains become graphite, so any other fragments can jam the face, and delay that by over 100 K.", "rev-vdW-DF2": 0.0, "r²SCAN+rVV10": 0.0, "optB88-vdW": 0.0, "RPBE": 0.0}, {"member": "CH3CH2I and then H2", "note": "The precursor's carbon has no sink in the model's main runs, so any that stays shuts the face, and limits the growth by assumption. A lack of deposition by the precursor alone, or a window's upper end, is therefore no sign that it's stable. In the other limit, if its carbon can also become graphite with no barrier, which may be too easy, the precursor alone first goes on depositing at 425 °C in rev-vdW-DF2. Only bare C atoms and chains become graphite, so any other fragments can jam the face, and delay that by over 100 K.", "rev-vdW-DF2": 0.0, "r²SCAN+rVV10": 50.0, "optB88-vdW": 0.0, "RPBE": 0.0}, {"member": "CH3CH2OH", "note": "The precursor's carbon has no sink in the model's main runs, so any that stays shuts the face, and limits the growth by assumption. A lack of deposition by the precursor alone, or a window's upper end, is therefore no sign that it's stable. In the other limit, if its carbon can also become graphite with no barrier, which may be too easy, the precursor alone first goes on depositing at 425 °C in rev-vdW-DF2. Only bare C atoms and chains become graphite, so any other fragments can jam the face, and delay that by over 100 K.", "rev-vdW-DF2": 0.0, "r²SCAN+rVV10": 0.0, "optB88-vdW": 0.0, "RPBE": 0.0}, {"member": "CH3OH", "note": "The precursor's carbon has no sink in the model's main runs, so any that stays shuts the face, and limits the growth by assumption. A lack of deposition by the precursor alone, or a window's upper end, is therefore no sign that it's stable. In the other limit, if its carbon can also become graphite with no barrier, which may be too easy, the precursor alone first goes on depositing at 425 °C in rev-vdW-DF2. Only bare C atoms and chains become graphite, so any other fragments can jam the face, and delay that by over 100 K.", "rev-vdW-DF2": 0.0, "r²SCAN+rVV10": 0.0, "optB88-vdW": 0.0, "RPBE": 0.0}, {"member": "H2", "note": "The precursor's carbon has no sink in the model's main runs, so any that stays shuts the face, and limits the growth by assumption. A lack of deposition by the precursor alone, or a window's upper end, is therefore no sign that it's stable. In the other limit, if its carbon can also become graphite with no barrier, which may be too easy, the precursor alone first goes on depositing at 425 °C in rev-vdW-DF2. Only bare C atoms and chains become graphite, so any other fragments can jam the face, and delay that by over 100 K.", "rev-vdW-DF2": 0.0, "r²SCAN+rVV10": 75.0, "optB88-vdW": 0.0, "RPBE": 0.0}, {"member": "H2O", "note": "With shared crowding, 0 K. At 400 °C rev-vdW-DF2 favours solid C after Ir(MeCp)(chd), by 0.67 eV an atom. The model keeps such atoms on top, for another dose to remove, so a real film may be less pure, or that solid. The precursor's carbon has no sink in the model's main runs, so any that stays shuts the face, and limits the growth by assumption. A lack of deposition by the precursor alone, or a window's upper end, is therefore no sign that it's stable. In the other limit, if its carbon can also become graphite with no barrier, which may be too easy, the precursor alone first goes on depositing at 425 °C in rev-vdW-DF2. Only bare C atoms and chains become graphite, so any other fragments can jam the face, and delay that by over 100 K.", "rev-vdW-DF2": 50.0, "r²SCAN+rVV10": 100.0, "optB88-vdW": 25.0, "RPBE": 0.0}, {"member": "H2O2", "note": "With shared crowding, 0 K. At 300 °C rev-vdW-DF2 favours solid C after Ir(MeCp)(chd), by 0.67 eV an atom; and IrO2 after H2O2, by 0.45 eV an atom. The model keeps such atoms on top, for another dose to remove, so a real film may be less pure, or that solid. The precursor's carbon has no sink in the model's main runs, so any that stays shuts the face, and limits the growth by assumption. A lack of deposition by the precursor alone, or a window's upper end, is therefore no sign that it's stable. In the other limit, if its carbon can also become graphite with no barrier, which may be too easy, the precursor alone first goes on depositing at 425 °C in rev-vdW-DF2. Only bare C atoms and chains become graphite, so any other fragments can jam the face, and delay that by over 100 K. IrO2 or IrO3 leaves as fast as its vapour pressure in the model allows at 325 to 600 and 650 °C in rev-vdW-DF2; 500 to 650 °C in r²SCAN+rVV10; 325 to 650 °C in optB88-vdW. That rate is an upper bound, and the pressure can be several powers of ten off, so any etching, onset or end of growth there is unsure. Up to 400 °C the film is etched as IrO3 in only some functionals (400 °C in rev-vdW-DF2; 100 to 400 °C in RPBE), so that may be their error. At 100 °C that gas's vapour pressure is about 1e-16 Pa in rev-vdW-DF2, 1e-25 Pa in r²SCAN+rVV10, 1e-17 Pa in optB88-vdW and 1e3 Pa in RPBE.", "rev-vdW-DF2": 150.0, "r²SCAN+rVV10": 175.0, "optB88-vdW": 200.0, "RPBE": 0.0}, {"member": "HCHO", "note": "The precursor's carbon has no sink in the model's main runs, so any that stays shuts the face, and limits the growth by assumption. A lack of deposition by the precursor alone, or a window's upper end, is therefore no sign that it's stable. In the other limit, if its carbon can also become graphite with no barrier, which may be too easy, the precursor alone first goes on depositing at 425 °C in rev-vdW-DF2. Only bare C atoms and chains become graphite, so any other fragments can jam the face, and delay that by over 100 K.", "rev-vdW-DF2": 0.0, "r²SCAN+rVV10": 0.0, "optB88-vdW": 0.0, "RPBE": 0.0}, {"member": "HCOOH", "note": "The precursor's carbon has no sink in the model's main runs, so any that stays shuts the face, and limits the growth by assumption. A lack of deposition by the precursor alone, or a window's upper end, is therefore no sign that it's stable. In the other limit, if its carbon can also become graphite with no barrier, which may be too easy, the precursor alone first goes on depositing at 425 °C in rev-vdW-DF2. Only bare C atoms and chains become graphite, so any other fragments can jam the face, and delay that by over 100 K.", "rev-vdW-DF2": 0.0, "r²SCAN+rVV10": 0.0, "optB88-vdW": 0.0, "RPBE": 0.0}, {"member": "HI and then H2", "note": "The precursor's carbon has no sink in the model's main runs, so any that stays shuts the face, and limits the growth by assumption. A lack of deposition by the precursor alone, or a window's upper end, is therefore no sign that it's stable. In the other limit, if its carbon can also become graphite with no barrier, which may be too easy, the precursor alone first goes on depositing at 425 °C in rev-vdW-DF2. Only bare C atoms and chains become graphite, so any other fragments can jam the face, and delay that by over 100 K.", "rev-vdW-DF2": 0.0, "r²SCAN+rVV10": 100.0, "optB88-vdW": 0.0, "RPBE": 0.0}, {"member": "N2H4", "note": "With shared crowding, 0 K. At 400 °C rev-vdW-DF2 favours solid C after Ir(MeCp)(chd), by 0.67 eV an atom. The model keeps such atoms on top, for another dose to remove, so a real film may be less pure, or that solid. The precursor's carbon has no sink in the model's main runs, so any that stays shuts the face, and limits the growth by assumption. A lack of deposition by the precursor alone, or a window's upper end, is therefore no sign that it's stable. In the other limit, if its carbon can also become graphite with no barrier, which may be too easy, the precursor alone first goes on depositing at 425 °C in rev-vdW-DF2. Only bare C atoms and chains become graphite, so any other fragments can jam the face, and delay that by over 100 K. Near or below the simulated amounts of NH*, DFT's layers rebuild the face or react, so their saturation is unsure, and a real face may go on reacting.", "rev-vdW-DF2": 50.0, "r²SCAN+rVV10": 25.0, "optB88-vdW": 25.0, "RPBE": 0.0}, {"member": "N2O", "note": "With shared crowding, 0 K. At 350 °C rev-vdW-DF2 favours solid C after Ir(MeCp)(chd), by 0.67 eV an atom; and IrO2 after N2O, by 0.17 eV an atom. The model keeps such atoms on top, for another dose to remove, so a real film may be less pure, or that solid. The precursor's carbon has no sink in the model's main runs, so any that stays shuts the face, and limits the growth by assumption. A lack of deposition by the precursor alone, or a window's upper end, is therefore no sign that it's stable. In the other limit, if its carbon can also become graphite with no barrier, which may be too easy, the precursor alone first goes on depositing at 425 °C in rev-vdW-DF2. Only bare C atoms and chains become graphite, so any other fragments can jam the face, and delay that by over 100 K. IrO3 leaves as fast as its vapour pressure in the model allows at 325 to 400 °C in rev-vdW-DF2; 500 to 625 °C in r²SCAN+rVV10; 325 to 475 °C in optB88-vdW. That rate is an upper bound, and the pressure can be several powers of ten off, so any etching, onset or end of growth there is unsure. Up to 400 °C the film is etched as IrO3 in only some functionals (400 °C in rev-vdW-DF2; 350 to 400 °C in RPBE), so that may be their error. At 350 °C that gas's vapour pressure is about 1e-5 Pa in rev-vdW-DF2, 1e-10 Pa in r²SCAN+rVV10, 1e-6 Pa in optB88-vdW and 1e6 Pa in RPBE.", "rev-vdW-DF2": 100.0, "r²SCAN+rVV10": 100.0, "optB88-vdW": 150.0, "RPBE": 0.0}, {"member": "NH3", "note": "With shared crowding, 0 K. At 400 °C rev-vdW-DF2 favours solid C after Ir(MeCp)(chd), by 0.67 eV an atom. The model keeps such atoms on top, for another dose to remove, so a real film may be less pure, or that solid. The precursor's carbon has no sink in the model's main runs, so any that stays shuts the face, and limits the growth by assumption. A lack of deposition by the precursor alone, or a window's upper end, is therefore no sign that it's stable. In the other limit, if its carbon can also become graphite with no barrier, which may be too easy, the precursor alone first goes on depositing at 425 °C in rev-vdW-DF2. Only bare C atoms and chains become graphite, so any other fragments can jam the face, and delay that by over 100 K.", "rev-vdW-DF2": 25.0, "r²SCAN+rVV10": 25.0, "optB88-vdW": 25.0, "RPBE": 0.0}, {"member": "NH3 and then H2", "note": "With shared crowding, 0 K. At 400 °C rev-vdW-DF2 favours solid C after Ir(MeCp)(chd), by 0.68 eV an atom. The model keeps such atoms on top, for another dose to remove, so a real film may be less pure, or that solid. The precursor's carbon has no sink in the model's main runs, so any that stays shuts the face, and limits the growth by assumption. A lack of deposition by the precursor alone, or a window's upper end, is therefore no sign that it's stable. In the other limit, if its carbon can also become graphite with no barrier, which may be too easy, the precursor alone first goes on depositing at 425 °C in rev-vdW-DF2. Only bare C atoms and chains become graphite, so any other fragments can jam the face, and delay that by over 100 K.", "rev-vdW-DF2": 50.0, "r²SCAN+rVV10": 100.0, "optB88-vdW": 25.0, "RPBE": 0.0}, {"member": "O2", "note": "With shared crowding, 0 K. At 300 °C rev-vdW-DF2 favours solid C after Ir(MeCp)(chd), by 0.67 eV an atom; and IrO2 after O2, by 0.42 eV an atom. The model keeps such atoms on top, for another dose to remove, so a real film may be less pure, or that solid. The precursor's carbon has no sink in the model's main runs, so any that stays shuts the face, and limits the growth by assumption. A lack of deposition by the precursor alone, or a window's upper end, is therefore no sign that it's stable. In the other limit, if its carbon can also become graphite with no barrier, which may be too easy, the precursor alone first goes on depositing at 425 °C in rev-vdW-DF2. Only bare C atoms and chains become graphite, so any other fragments can jam the face, and delay that by over 100 K. IrO2 or IrO3 leaves as fast as its vapour pressure in the model allows at 325 to 650 °C in rev-vdW-DF2; 500 to 650 °C in r²SCAN+rVV10; 325 to 650 °C in optB88-vdW. That rate is an upper bound, and the pressure can be several powers of ten off, so any etching, onset or end of growth there is unsure. Up to 400 °C the film is etched as IrO3 in only some functionals (400 °C in rev-vdW-DF2; 50 to 400 °C in RPBE), so that may be their error. At 50 °C that gas's vapour pressure is about 1e-21 Pa in rev-vdW-DF2, 1e-30 Pa in r²SCAN+rVV10, 1e-22 Pa in optB88-vdW and 1e2 Pa in RPBE.", "rev-vdW-DF2": 150.0, "r²SCAN+rVV10": 175.0, "optB88-vdW": 200.0, "RPBE": 0.0}, {"member": "O2 and then CH3OH", "note": "With shared crowding, 0 K. At 300 °C rev-vdW-DF2 favours solid C after Ir(MeCp)(chd), by 0.64 eV an atom; and IrO2 after O2, by 0.42 eV an atom; and C after CH3OH, by 0.60 eV an atom. The model keeps such atoms on top, for another dose to remove, so a real film may be less pure, or that solid. The precursor's carbon has no sink in the model's main runs, so any that stays shuts the face, and limits the growth by assumption. A lack of deposition by the precursor alone, or a window's upper end, is therefore no sign that it's stable. In the other limit, if its carbon can also become graphite with no barrier, which may be too easy, the precursor alone first goes on depositing at 425 °C in rev-vdW-DF2. Only bare C atoms and chains become graphite, so any other fragments can jam the face, and delay that by over 100 K. IrO2 or IrO3 leaves as fast as its vapour pressure in the model allows at 325 to 650 °C in rev-vdW-DF2; 500 to 650 °C in r²SCAN+rVV10; 325 to 650 °C in optB88-vdW. That rate is an upper bound, and the pressure can be several powers of ten off, so any etching, onset or end of growth there is unsure. At 75 °C in r²SCAN+rVV10 the cycles don't settle, but swing, and their mean is given. Such swings need the model's uniform layer, and may not be real. Up to 400 °C the film is etched as IrO3 in only some functionals (350 to 400 °C in rev-vdW-DF2; 375 to 400 °C in optB88-vdW; 50 to 400 °C in RPBE), so that may be their error. At 50 °C that gas's vapour pressure is about 1e-21 Pa in rev-vdW-DF2, 1e-30 Pa in r²SCAN+rVV10, 1e-22 Pa in optB88-vdW and 1e2 Pa in RPBE.", "rev-vdW-DF2": 100.0, "r²SCAN+rVV10": 150.0, "optB88-vdW": 50.0, "RPBE": 0.0}, {"member": "O2 and then H2", "note": "With shared crowding, 50 K. At 250 °C rev-vdW-DF2 favours solid C after Ir(MeCp)(chd), by 0.65 eV an atom; and IrO2 after O2, by 0.46 eV an atom. The model keeps such atoms on top, for another dose to remove, so a real film may be less pure, or that solid. The precursor's carbon has no sink in the model's main runs, so any that stays shuts the face, and limits the growth by assumption. A lack of deposition by the precursor alone, or a window's upper end, is therefore no sign that it's stable. In the other limit, if its carbon can also become graphite with no barrier, which may be too easy, the precursor alone first goes on depositing at 425 °C in rev-vdW-DF2. Only bare C atoms and chains become graphite, so any other fragments can jam the face, and delay that by over 100 K. IrO2 or IrO3 leaves as fast as its vapour pressure in the model allows at 325 to 650 °C in rev-vdW-DF2; 500 to 650 °C in r²SCAN+rVV10; 325 to 650 °C in optB88-vdW. That rate is an upper bound, and the pressure can be several powers of ten off, so any etching, onset or end of growth there is unsure. Up to 400 °C the film is etched as IrO3 in only some functionals (375 to 400 °C in rev-vdW-DF2; 50 to 400 °C in RPBE), so that may be their error. At 50 °C that gas's vapour pressure is about 1e-21 Pa in rev-vdW-DF2, 1e-30 Pa in r²SCAN+rVV10, 1e-22 Pa in optB88-vdW and 1e2 Pa in RPBE.", "rev-vdW-DF2": 250.0, "r²SCAN+rVV10": 300.0, "optB88-vdW": 300.0, "RPBE": 0.0}, {"member": "O2 and then NH3", "note": "With shared crowding, 0 K. At 275 °C rev-vdW-DF2 favours solid C after Ir(MeCp)(chd), by 0.64 eV an atom; and IrO2 after O2, by 0.44 eV an atom. The model keeps such atoms on top, for another dose to remove, so a real film may be less pure, or that solid. The precursor's carbon has no sink in the model's main runs, so any that stays shuts the face, and limits the growth by assumption. A lack of deposition by the precursor alone, or a window's upper end, is therefore no sign that it's stable. In the other limit, if its carbon can also become graphite with no barrier, which may be too easy, the precursor alone first goes on depositing at 425 °C in rev-vdW-DF2. Only bare C atoms and chains become graphite, so any other fragments can jam the face, and delay that by over 100 K. IrO2 or IrO3 leaves as fast as its vapour pressure in the model allows at 325 to 650 °C in rev-vdW-DF2; 500 to 650 °C in r²SCAN+rVV10; 325 to 650 °C in optB88-vdW. That rate is an upper bound, and the pressure can be several powers of ten off, so any etching, onset or end of growth there is unsure. Up to 400 °C the film is etched as IrO3 in only some functionals (400 °C in rev-vdW-DF2; 50 to 400 °C in RPBE), so that may be their error. At 50 °C that gas's vapour pressure is about 1e-21 Pa in rev-vdW-DF2, 1e-30 Pa in r²SCAN+rVV10, 1e-22 Pa in optB88-vdW and 1e2 Pa in RPBE.", "rev-vdW-DF2": 175.0, "r²SCAN+rVV10": 150.0, "optB88-vdW": 200.0, "RPBE": 0.0}, {"member": "O3", "note": "With shared crowding, 0 K. At 275 °C rev-vdW-DF2 favours solid C after Ir(MeCp)(chd), by 0.66 eV an atom; and IrO2 after O3, by 1.02 eV an atom. The model keeps such atoms on top, for another dose to remove, so a real film may be less pure, or that solid. The precursor's carbon has no sink in the model's main runs, so any that stays shuts the face, and limits the growth by assumption. A lack of deposition by the precursor alone, or a window's upper end, is therefore no sign that it's stable. In the other limit, if its carbon can also become graphite with no barrier, which may be too easy, the precursor alone first goes on depositing at 425 °C in rev-vdW-DF2. Only bare C atoms and chains become graphite, so any other fragments can jam the face, and delay that by over 100 K. IrO2 or IrO3 leaves as fast as its vapour pressure in the model allows at 325 to 350 and 425 to 650 °C in rev-vdW-DF2; 500 to 650 °C in r²SCAN+rVV10; 325 to 650 °C in optB88-vdW. That rate is an upper bound, and the pressure can be several powers of ten off, so any etching, onset or end of growth there is unsure. Up to 400 °C the film is etched as IrO3 in only some functionals (50 to 400 °C in RPBE), so that may be their error. At 50 °C that gas's vapour pressure is about 1e-21 Pa in rev-vdW-DF2, 1e-30 Pa in r²SCAN+rVV10, 1e-22 Pa in optB88-vdW and 1e2 Pa in RPBE. Near or below the simulated amounts of O*, DFT's layers rebuild the face or react, so their saturation is unsure, and a real face may go on reacting.", "rev-vdW-DF2": 225.0, "r²SCAN+rVV10": 175.0, "optB88-vdW": 200.0, "RPBE": 0.0}, {"member": "O3 and then H2", "note": "With shared crowding, 100 K. At 250 °C rev-vdW-DF2 favours solid C after Ir(MeCp)(chd), by 0.65 eV an atom; and IrO2 after O3, by 1.05 eV an atom. The model keeps such atoms on top, for another dose to remove, so a real film may be less pure, or that solid. The precursor's carbon has no sink in the model's main runs, so any that stays shuts the face, and limits the growth by assumption. A lack of deposition by the precursor alone, or a window's upper end, is therefore no sign that it's stable. In the other limit, if its carbon can also become graphite with no barrier, which may be too easy, the precursor alone first goes on depositing at 425 °C in rev-vdW-DF2. Only bare C atoms and chains become graphite, so any other fragments can jam the face, and delay that by over 100 K. IrO2 or IrO3 leaves as fast as its vapour pressure in the model allows at 325 to 350 and 425 to 650 °C in rev-vdW-DF2; 500 to 650 °C in r²SCAN+rVV10; 325 to 650 °C in optB88-vdW. That rate is an upper bound, and the pressure can be several powers of ten off, so any etching, onset or end of growth there is unsure. Up to 400 °C the film is etched as IrO3 in only some functionals (400 °C in rev-vdW-DF2; 50 to 400 °C in RPBE), so that may be their error. At 50 °C that gas's vapour pressure is about 1e-21 Pa in rev-vdW-DF2, 1e-30 Pa in r²SCAN+rVV10, 1e-22 Pa in optB88-vdW and 1e2 Pa in RPBE.", "rev-vdW-DF2": 300.0, "r²SCAN+rVV10": 350.0, "optB88-vdW": 300.0, "RPBE": 0.0}, {"member": "chd", "note": "The precursor's carbon has no sink in the model's main runs, so any that stays shuts the face, and limits the growth by assumption. A lack of deposition by the precursor alone, or a window's upper end, is therefore no sign that it's stable. In the other limit, if its carbon can also become graphite with no barrier, which may be too easy, the precursor alone first goes on depositing at 425 °C in rev-vdW-DF2. Only bare C atoms and chains become graphite, so any other fragments can jam the face, and delay that by over 100 K.", "rev-vdW-DF2": 0.0, "r²SCAN+rVV10": 0.0, "optB88-vdW": 0.0, "RPBE": 0.0}], "agreement": {"margin": 25.0, "all methods but RPBE": {"on_each_member's_sign": {"agree": 8, "disagree": 0, "too_close_to_tell": 15}, "on_each_pair's_order": {"agree": 127, "disagree": 3, "too_close_to_tell": 123}}, "all methods": {"on_each_member's_sign": {"agree": 0, "disagree": 0, "too_close_to_tell": 23}, "on_each_pair's_order": {"agree": 0, "disagree": 3, "too_close_to_tell": 250}}, "r²SCAN+rVV10 against rev-vdW-DF2": {"on_each_member's_sign": {"agree": 10, "disagree": 0, "too_close_to_tell": 13}, "on_each_pair's_order": {"agree": 150, "disagree": 2, "too_close_to_tell": 101}, "mean_difference": 18.5, "mean_absolute_difference_as_percent_of_the_mean_size": 38.5, "mean_absolute_difference_in_changes_between_members_as_percent_of_their_mean_size": 40.0}, "optB88-vdW against rev-vdW-DF2": {"on_each_member's_sign": {"agree": 8, "disagree": 0, "too_close_to_tell": 15}, "on_each_pair's_order": {"agree": 135, "disagree": 0, "too_close_to_tell": 118}, "mean_difference": 3.26, "mean_absolute_difference_as_percent_of_the_mean_size": 23.1, "mean_absolute_difference_in_changes_between_members_as_percent_of_their_mean_size": 28.1}, "RPBE against rev-vdW-DF2": {"on_each_member's_sign": {"agree": 0, "disagree": 0, "too_close_to_tell": 23}, "on_each_pair's_order": {"agree": 0, "disagree": 0, "too_close_to_tell": 253}, "mean_difference": -70.7, "mean_absolute_difference_as_percent_of_the_mean_size": 100.0, "mean_absolute_difference_in_changes_between_members_as_percent_of_their_mean_size": 100.0}}}]}